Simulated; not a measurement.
{"formula": "GeB3", "space_group": "Imma", "property": "band gap", "method": {"name": "HSE06, without phonons or spin–orbit coupling, but for the values that name the coupling", "program": "dft", "known_error": "In our tests on 150 semiconductors to which it gave 1 to 4 eV, HSE06 missed the measured gap by 0.3 eV on average, and was up to about 1 eV too narrow in ionic ones."}, "notes": ["HSE06's band edges were sought on its k-mesh, at points where the ground state's bands lie at or near their edges, and where its own levels pointed to a narrower gap. So a place that symmetry doesn't fix is usually taken from those bands, and is only rough.", "Coordinates of k are in the reciprocal axes of the conventional cell."], "structure": {"cell": {"a": 8.471, "b": 12.801, "c": 6.273}, "sites": [["Ge", "8h", 0, 0.1521, 0.0037], ["Ge", "8i", 0.2262, 0.25, 0.5595], ["B", "8h", 0, 0.0673, 0.7254], ["B", "8h", 0, 0.072, 0.2803], ["B", "16j", 0.1086, 0.1099, 0.5031], ["B", "16j", 0.1749, 0.0015, 0.3449]], "relaxed_in": "r²SCAN", "starting_structure": "a guess, made by putting other elements into another crystal's structure, and relaxing or resizing it with learned potentials"}, "values": {"band_gap_eV": 2.35, "gap_type": "indirect, but nearly direct", "valence_top_at": "near k = (0, 0.52, 0)", "conduction_bottom_at": "near k = (0, 0.41, 0)", "least_direct_gap_eV": 2.36, "least_direct_gap_at": "near k = (0, 0.41, 0)", "band_gap_with_spin_orbit_eV": 2.35}, "ground_state": {"method": "r²SCAN", "program": "dft", "energy_above_hull_meV_per_atom": 0, "band_gap_eV": 1.87, "magnetic_order": "none"}, "notes_on_the_results": {"notes": ["At their nearest, the two edges' k-points lie 0.06 Å⁻¹ apart.", "Spin–orbit coupling doesn't change the gap in r²SCAN on this structure, and so is taken not to change HSE06's."]}, "run_times": {"this_property": ["HSE06 single point with band energies (32 atoms, 36 k-points, bands at 5 k-points): 2.3 min on 16 vCPUs (AMD EPYC).", "r²SCAN+SOC single point with band energies (32 atoms, 32 k-points, with a search for the band edges): 7.9 min on 16 vCPUs (Intel Xeon).", "Together these used 2.7 vCPU-hours.", "Of these, the runs added for a study of the band edges with spin–orbit coupling used 2.1 vCPU-hours."]}}